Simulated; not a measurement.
{"formula": "LuY7O12", "space_group": "I2_12_12_1", "property": "lattice thermal conductivity", "of": {"temperature_K": 300}, "method": {"name": "the phonons' Boltzmann equation with three-phonon, four-phonon and isotope scattering, and wave-like tunnelling between branches, on forces from r²SCAN", "program": "The DFT code, phono3py 4.13 and FourPhonon 1.3, with our own scripts for the force constants", "known_error": "In our test of r²SCAN near 300 K on 44 crystals that are bonded in three dimensions, it lay typically 13% above single crystals' measured values and 50% above polycrystals', and one in ten was off by a factor of 2."}, "notes": ["Lu and Y are ordered here on sites with like surroundings, over which a real sample may mix them at random. The conductivity is the ordered model's. Scattering by disorder is left out, so the disordered alloy's may be several times lower, above all where it mixes unlike masses.", "The conductivity is a mean over directions, for the perfect lattice as it is at 0 K, whether or not that survives to this temperature.", "The force constants were fitted to the forces in 70 randomly displaced supercells, with Born charges found by perturbation theory with r²SCAN.", "The strongest bonds set the cubic forces' share, which says little of a loosely held atom.", "The carriers' medians are weighted by the heat that each mode carries, and that of the free path needn't be the product of the other two. These medians follow whichever modes still carry the heat, so more scattering can raise them.", "Branches are counted from the lowest at each wavevector.", "The phonons' mesh has 250 wavevectors, and a listed mode's share of the heat is that of all its equivalent wavevectors together. The modes nearest Γ also stand for the longer waves that the mesh misses, so their shares, and those of the lowest frequencies, depend on the mesh.", "Tunnelling between branches is in the conductivity, and is left out of the shares of the heat and of the medians.", "An element's sites are numbered in the order in which the structure lists them.", "Wavevectors q are in the reciprocal axes of the conventional cell.", "The remaining notes are on the crystal's structure and ground state.", "The gap in r²SCAN is typically 20 to 30% too narrow, by our tests."], "structure": {"cell": {"a": 10.577, "b": 10.575, "c": 10.584}, "sites": [["Lu", "4a", 0.033, 0, 0.25], ["Y", "4a", 0.5325, 0, 0.25], ["Y", "4b", 0.25, 0.0313, 0], ["Y", "4b", 0.25, 0.5325, 0], ["Y", "4c", 0, 0.25, 0.4664], ["Y", "4c", 0, 0.25, 0.9685], ["Y", "8d", 0.2485, 0.2502, 0.2491], ["O", "8d", 0.1069, 0.1487, 0.1215], ["O", "8d", 0.1101, 0.3478, 0.6199], ["O", "8d", 0.1181, 0.3929, 0.3466], ["O", "8d", 0.1205, 0.1093, 0.8487], ["O", "8d", 0.1512, 0.1199, 0.3894], ["O", "8d", 0.1518, 0.3796, 0.8912]], "relaxed_in": "r²SCAN", "starting_structure": "a guess, made by putting other elements into another crystal's structure, and relaxing or resizing it with learned potentials"}, "values": {"conductivity_W_per_m_K": 10, "conductivity_by_axis_W_per_m_K": {"a": 10, "b": 10, "c": 10}, "isotopically_pure_conductivity_W_per_m_K": 10, "conductivity_in_100_nm_grains_W_per_m_K": 4.9, "conductivity_by_axis_within_one_100_nm_grain_W_per_m_K": {"a": 5.0, "b": 5.0, "c": 4.8}, "frequency_below_which_heat_is_carried_in_100_nm_grains_cm-1": {"50%": 72, "90%": 175}, "percent_of_heat_by_the_lowest_three_branches_in_100_nm_grains": 64, "lattice_thermal_diffusivity_mm2_per_s": 4.6, "isochoric_heat_capacity_MJ_per_m3_K": 2.26, "heat_carriers": {"median_free_path_nm": 140, "median_speed_km_per_s": 3.3, "median_lifetime_ps": 34, "percent_of_heat_capacity_that_carries_half_the_heat": 0.44}, "frequency_below_which_heat_is_carried_cm-1": {"50%": 53, "90%": 111}, "percent_of_heat_by_frequency_cm-1": {"0 to 40": 28, "40 to 60": 32, "60 to 80": 16, "80 to 100": 11, "100 to 120": 4, "120 to 140": 2, "140 to 160": 1, "160 to 180": 1, "over 180": 4}, "percent_of_heat_by_branch": {"1": 29, "2": 25, "3": 29, "4": 2, "5": 2, "6": 1, "7 to 120": 13}, "modes_that_carry_the_most_heat": [{"branch": 3, "at": "q = (1/5, 0, 0)", "equivalent_wavevectors": 2, "frequency_cm-1": 40, "speed_km_per_s": 6.3, "lifetime_ps": 86, "percent_of_heat": 3.6}, {"branch": 3, "at": "q = (0, 0, 1/5)", "equivalent_wavevectors": 2, "frequency_cm-1": 40, "speed_km_per_s": 6.3, "lifetime_ps": 83, "percent_of_heat": 3.5}, {"branch": 3, "at": "q = (0, 1/5, 0)", "equivalent_wavevectors": 2, "frequency_cm-1": 40, "speed_km_per_s": 6.3, "lifetime_ps": 81, "percent_of_heat": 3.4}, {"branch": 3, "at": "q = (1/5, 1/5, 1/5)", "equivalent_wavevectors": 8, "frequency_cm-1": 72, "speed_km_per_s": 6.2, "lifetime_ps": 23, "percent_of_heat": 2.8}, {"branch": 3, "at": "q = (1/5, 0, 1/5)", "equivalent_wavevectors": 4, "frequency_cm-1": 58, "speed_km_per_s": 6.2, "lifetime_ps": 35, "percent_of_heat": 2.5}, {"branch": 3, "at": "q = (1/5, 1/5, 0)", "equivalent_wavevectors": 4, "frequency_cm-1": 58, "speed_km_per_s": 6.2, "lifetime_ps": 35, "percent_of_heat": 2.5}, {"branch": 3, "at": "q = (0, 1/5, 1/5)", "equivalent_wavevectors": 4, "frequency_cm-1": 58, "speed_km_per_s": 6.2, "lifetime_ps": 34, "percent_of_heat": 2.4}, {"branch": 2, "at": "q = (1/5, 1/5, 1/5)", "equivalent_wavevectors": 8, "frequency_cm-1": 36, "speed_km_per_s": 3.2, "lifetime_ps": 68, "percent_of_heat": 2.2}], "heat_capacity_weighted_anharmonic_linewidth_percent_of_frequency": 1.3, "cubic_forces_at_classical_thermal_displacements_percent_of_harmonic": 14, "four_phonon_percent_of_heat_carrying_phonons_scattering": 2, "tunnelling_percent_of_conductivity": 6}, "ground_state": {"method": "r²SCAN", "program": "dft", "energy_above_hull_meV_per_atom": 1, "magnetic_order": "none"}, "notes_on_the_results": {"notes": ["The conductivity would be 2% higher without four-phonon scattering, and unchanged in the relaxation-time approximation.", "Our own correction for the longest sound waves, which phono3py's mesh samples poorly, gives 16% of the conductivity.", "The grains' walls are taken to scatter every phonon. The conductivity in grains includes 0.67 W/(m K) of tunnelling, which was calculated again with the walls' scattering added to the modes' widths. The values by axis within one grain include tunnelling.", "Tunnelling isn't calculated again for the mean values without four-phonon scattering and with one isotope of each element, but is held at 0.66 W/(m K).", "By the fitted force constants, the lowest optical mode at Γ is 104 cm⁻¹, with 66% of its kinetic energy on Lu and 28% on Y (21% on Y6); and the lowest mode of the waves that double the cell, at q = (1/2, 0, 1/2), is 64 cm⁻¹, with 49% of its kinetic energy on Y (17% on Y6), 37% on Lu and 14% on O. A mode can be low because its atoms are heavy, so these shares needn't show which atom is held most loosely.", "A separate calculation of its harmonic spectrum, by frozen waves, found no imaginary mode at its own wavevectors."]}, "run_times": {"this_property": ["Drawing of randomly displaced supercells: 5 s on 4 vCPUs (AMD EPYC).", "r²SCAN single point, 74 runs: from 16 s (120 atoms, 2 k-points) to 81 s (200 atoms, 4 k-points) on 16 vCPUs, summing to 43 min.", "r²SCAN DFPT permittivity and Born charges with their ground state (40 atoms, 3×3×3 k-mesh, further k-points of its own for the field's response): 60 s on 16 vCPUs (AMD EPYC).", "phono3py and FourPhonon, phonon Boltzmann transport with three-phonon scattering and randomly sampled four-phonon processes, after a fit of force constants to given forces (40 atoms, 250 three-phonon q-points): 23 min on 16 vCPUs (AMD EPYC).", "Together these used 18 vCPU-hours."]}}